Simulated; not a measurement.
{"formula": "Fr2K(CO3)2", "space_group": "C2/m", "property": "plasma frequency and Fermi velocity", "method": {"name": "r²SCAN", "program": "The DFT code and BoltzTraP2 26.3.1", "known_error": "In our tests on 28 metals, its plasma frequencies missed the measured ones by 13% in the median and were mostly too high, most of all in the magnets Fe and FeSn, at 1.7 and 2.6 times the measured."}, "notes": ["BoltzTraP2 interpolated the bands from 784 irreducible k-points. The sums over the Fermi surface are at 300 K, without spin–orbit coupling. The plasma frequency is Drude's, unscreened. All electrons are taken to have one mean free path λ, which isn't calculated. Correlations that make electrons heavier are left out.", "These are the figures of the magnetic order that is given, and can change much with that order.", "The remaining notes are on the crystal's structure and ground state.", "Nearly all the compounds of Fr from which the hull is built are copies of like elements' compounds, so a missing competing phase is likelier than usual.", "Without a U, r²SCAN can turn an insulating oxide or halide with moments into a metal.", "r²SCAN can give a metal moments that are too large, or that the real one lacks, and can choose the wrong order."], "caution": "The crystal's structure or ground state is in some doubt; see the notes after the results.", "values": {"plasma_frequency_eV": 0.34, "rms_fermi_velocity_1e5_m_per_s": 0.29, "resistivity_times_mean_free_path_1e-16_ohm_m2": 126, "lowest_plasma_frequency_eV": 0.26, "highest_plasma_frequency_eV": 0.38, "resistivity_times_mean_free_path_along_best_axis_1e-16_ohm_m2": 108, "resistivity_times_mean_free_path_along_worst_axis_1e-16_ohm_m2": 179, "spin_polarisation_of_current_percent": -100}, "structure": {"cell": {"a": 10.762, "b": 6.195, "c": 7.171, "beta": 120.01}, "sites": [["Fr", "4i", 0.2223, 0, 0.6696], ["K", "2a", 0, 0, 0], ["C", "4i", 0.412, 0, 0.2324], ["O", "4i", 0.2909, 0, 0.2261], ["O", "8j", 0.0283, 0.3209, 0.7671]], "relaxed_in": "r²SCAN", "starting_structure": "a guess, made by putting other elements into another crystal's structure, with its cell estimated from like compounds, by learned potentials and a fit to DFT's volumes"}, "ground_state": {"method": "r²SCAN", "program": "dft", "energy_above_hull_meV_per_atom": 11, "magnetic_order": "ferromagnetic", "kind_of_order_is_decided_in_this_method": false}, "notes_on_the_results": {"notes": ["The plasma frequency is 0.38 eV along b, 0.37 at 2° from a and 0.26 at 2° from the normal to the ab plane, with a root mean square of 0.34.", "The resistivity times λ is 108 × 10⁻¹⁶ Ω m² along b, 113 along a and 179 normal to the ab plane, with a harmonic mean of 126.", "The mean plasma frequency is 0.00 eV for the majority spin and 0.34 eV for the minority spin, which add in squares. In these sums the two spins have 0.00 and 1.04 states per eV and atom. With one relaxation time, the current's spin polarisation is 100%, in favour of the minority spin.", "The remaining notes are on the crystal's structure and ground state.", "The crystal's structure is within 0.1 Å of space group R-3m.", "The magnetic order is undecided, since a rougher run with opposed spins, which are slight within the atomic spheres, ended near or below parallel spins and wasn't followed up.", "The ground state's Fermi level lies less than 0.1 eV above a gap of about 0.6 eV, with 1 electron between them for every 11 atoms, and about 0.1 eV below a gap of about 4.5 eV, with 1 hole between them for every 11 atoms."]}, "run_times": {"this_property": ["r²SCAN single point with band energies, 5 runs (11 atoms, 448 k-points, spin-polarised): from 70 s (bands at 320 k-points) to 3.0 min (bands at 784 k-points) on 16 vCPUs (Intel Xeon), summing to 8.8 min.", "BoltzTraP2, band interpolation and Boltzmann transport, 3 runs (11 atoms, 2 bands): from 2 s (114 irreducible k-points) to 3 s (784 irreducible k-points) on 4 vCPUs (AMD EPYC), summing to 7 s.", "Together these used 2.4 vCPU-hours."]}}